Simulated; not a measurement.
{"property": "cleavage", "host": "BaSnO3", "host_structure": "cubic perovskite", "plane": "(1 1 1)", "series": ["The cleavage of cubic perovskite BaSnO3", "The cleavage of cubic perovskite crystals on (1 1 1)"], "definition": "The work of separation is the energy to part the crystal at a cut, per unit area, and so is the sum of the two new faces' energies. The rigid one moves the two sides apart with no atom relaxed, and the traction is its slope with the opening. The cut is the one with the lowest relaxed work that was found in the plane's own cell, and the lowest work also counts any wider cell that was searched. Griffith's toughness is the stress intensity at which a sharp mode-I crack on this plane releases the lowest work, by anisotropic elasticity in plane strain. It is given as a range over the directions of the crack's front. It leaves out lattice trapping and plastic flow, so a ductile metal's real toughness is far higher. The z axis is the plane's normal, so a slab's upper face is (1 1 1).", "method": "r²SCAN in VASP 6.6.1 (a patched build), on 35 atoms that are 16.7 Å thick, in a cell of 5.84 × 5.84 Å at 60°, with about 12.5 Å of vacuum once they're apart. The learned potential PET-MAD ranked 5 cuts of the plane's own cell, and searched the lowest for other forms, in 122 relaxations from shakes and bursts of heat. It searched 2 doubled cells likewise, for reconstructions and stepped cuts, in 2212 more. r²SCAN then relaxed the starts that are listed, and every value and structure here is DFT's. No atom was added or removed, and a reconstruction of a longer period would be missed. Forms in which N or O pairs as in a molecule were left out, where there was any other. Proposed forms in which a layer peels off were left out, since in a metastable crystal they begin another phase. So were clean faces on which the search's heat or hard shakes had put an atom on another element's site, or sunk one metal below another, which takes diffusion. The slab's middle, with 9 of its atoms, was held as in the crystal. The rest was relaxed on 9 k-points, and the energy is on 16 k-points, with Gaussian smearing of 0.07 eV and, where its faces differ, a dipole correction. A relaxation had that only if the slab has a gap and its two vacuum levels differ by over 1 eV. The closed cell has the same points in the plane, and its cut was opened by lengthening its third vector. All values are from plane waves to 600 eV and the PAW datasets Ba_sv_GW, Sn_d_GW and O_GW_new. Stresses were corrected for the basis's Pulay stress. Moments, parallel on each face, were tried on the atoms that lose bonds, in the rigid cut and in any low slab with a gap under 0.6 eV. A magnetic state is given if it's over 4 meV lower, so where moments are just setting in, a traction can be too high by a few per cent of the peak. PBEsol and r²SCAN+rVV10 repeated the key energies, and the traction at r²SCAN's peak, as single points on its structures, strained to their own lattices, but for r²SCAN+rVV10, which is on r²SCAN's. HSE06 repeated the relaxed work on the unstrained structures and 9 k-points, with r²SCAN's change to the finer mesh added. The other functionals had the starting moments of r²SCAN's magnetic states, and tried no others. Bader's charges are from critic2. Neighbours are listed out to 2.52 Å, or to 1.22 times the nearest one's distance if that is more, and gaps are those on the k-mesh. There is no spin–orbit coupling, zero-point motion or temperature.", "known_errors": "On the cases calculated so far, the main method missed its check against published measurements, most of them taken from abstracts or at second hand: Griffith's toughness was off by 31% (0.18 MPa√m) at the median of 37 measured planes of brittle crystals, and too low in 25, and the order was right in 92% of the pairs whose measurements differ by over 30%. The plane of lowest toughness was one that is seen to cleave most readily in 36 of 47 crystals. In a sample of planes, a finer k-mesh or a thicker slab moved the work by under 1%, but by 3% where a face reconstructs deeply. Single points in a second code, our DFT code, on the same structures gave most works within 2%, and all within about 4%. With dispersion a slab still attracts its images: twice the vacuum raised such functionals' works by up to 0.013 J/m², which is 3% of a layered crystal's. A harder search of the wider cells was then added wherever a wider form competes, except in metallic elements, but such a plane may have a still lower one. The traction is that of the cut of the lowest rigid work, and on the learned potential another cut's peak is over 10% lower in 4% of planes.", "doubts": ["Some of these results are doubtful; see the notes after them."], "rigid_work_of_separation_J_per_m2": {"r2SCAN": 4.45, "PBEsol": 4.13, "r2SCAN+rVV10": 4.91}, "relaxed_work_of_separation_J_per_m2": {"r2SCAN": 3.47, "PBEsol": 3.19, "r2SCAN+rVV10": 3.94, "HSE06": 3.19}, "relaxed_work_of_separation_in_a_wider_cell_J_per_m2": {"r2SCAN": 3.07, "PBEsol": 2.82, "r2SCAN+rVV10": 3.56, "HSE06": 2.76}, "agreement_on_the_lowest_work": "The methods span 0.8 J/m², or 26% of their mean size.", "peak_traction_GPa": {"r2SCAN": 28.1, "PBEsol": 25.8, "r2SCAN+rVV10": 29.4}, "agreement_on_the_traction": "The methods span 3.6 GPa, or 13% of their mean size.", "opening_at_the_peak_r2SCAN_ang": 0.54, "Griffith_toughness_r2SCAN_MPa_sqrt_m": [0.91, 0.91], "stiffness_along_the_normal_r2SCAN_GPa": 297, "cut": {"bonds_broken_in_the_cell": "3 Sn–O of 2.07 Å, 8 Ba–O of 2.92 Å", "outermost_atoms": "1 O on the upper face and 1 Ba + 2 O on the lower", "shape": "it shares one atomic plane's atoms between the sides", "bonds_broken_per_nm2": 37.2, "rigid_work_per_broken_bond_r2SCAN_eV": 0.75}, "perfect_crystal_r2SCAN": {"space_group": "Pm-3m (221)", "conventional_cell_to_which_the_indices_refer": {"a_ang": 4.133}, "gap_eV": 1.52, "atoms": [{"element": "Ba", "neighbours_ang": "12 O at 2.922", "bader_charge_e": 1.58}, {"element": "O", "neighbours_ang": "2 Sn at 2.067", "bader_charge_e": -1.38}, {"element": "Sn", "neighbours_ang": "6 O at 2.067", "bader_charge_e": 2.56}]}, "rigid_opening_r2SCAN": {"columns": ["opening_ang", "energy_J_per_m2", "traction_GPa", "gap_eV"], "rows": ["0 | 0.0 | 0.03 | 1.56", "0.15 | 0.126 | 15.3 | 1.34", "0.3 | 0.428 | 24.0 | 0.98", "0.45 | 0.819 | 27.6 | 0.72", "0.54 | 1.07 | 28.1 | 0.6", "0.6 | 1.238 | 27.9 | 0.54", "0.8 | 1.78 | 25.9 | 0.34", "1.05 | 2.376 | 21.6 | 0.15", "1.4 | 3.021 | 15.4 | 0.0", "1.9 | 3.613 | 8.91 | 0.0", "2.6 | 4.044 | 4.05 | 0.0", "3.6 | 4.283 | 1.3 | 0.0", "apart | 4.451 | – | 0.08"]}, "starts_on_the_coarser_mesh_r2SCAN": [{"start": "the rigid cut", "work_J_per_m2": 3.47, "ended": "as the one given"}, {"start": "the rigid cut", "cut": {"bonds_broken_in_the_cell": "3 Sn–O of 2.07 Å, 6 Ba–O of 2.92 Å", "outermost_atoms": "1 Sn on the upper face and 1 Ba + 3 O on the lower", "gap_between_its_atomic_planes_ang": 1.19}, "work_J_per_m2": 4.16}, {"start": "the potential's lowest", "work_J_per_m2": 3.47}, {"start": "the potential's lowest", "cut": {"bonds_broken_in_the_cell": "3 Sn–O of 2.07 Å, 6 Ba–O of 2.92 Å", "outermost_atoms": "1 Sn on the upper face and 1 Ba + 3 O on the lower", "gap_between_its_atomic_planes_ang": 1.19}, "work_J_per_m2": 3.64}, {"start": "a trial of moments", "cut": {"bonds_broken_in_the_cell": "3 Sn–O of 2.07 Å, 6 Ba–O of 2.92 Å", "outermost_atoms": "1 Sn on the upper face and 1 Ba + 3 O on the lower", "gap_between_its_atomic_planes_ang": 1.19}, "work_J_per_m2": 3.79}, {"start": "a shake of the best", "work_J_per_m2": 3.47}, {"start": "the potential's lowest", "cells": 2, "cut": "another, which is stepped", "work_J_per_m2": 3.07, "ended": "as the one given"}, {"start": "the potential's lowest", "cells": 2, "work_J_per_m2": 3.24}, {"start": "a shake of the best", "cells": 2, "cut": "another, which is stepped", "work_J_per_m2": 3.07}], "relaxed_slab_r2SCAN": {"slab_gap_eV": 1.08, "ionisation_energy_of_the_highest_filled_level_which_may_be_a_surface_state_eV": {"upper_face": 7.09, "lower_face": 4.28}, "outermost_atoms_of_the_upper_face": [{"element": "O", "depth_ang": 0.0, "moved_outwards_ang": -0.14, "moved_sideways_ang": 0.24, "neighbours_ang": "1 Sn at 1.871", "bader_charge_e": -1.1}, {"element": "Sn", "depth_ang": 1.23, "moved_outwards_ang": -0.18, "moved_sideways_ang": 0.03, "neighbours_ang": "1 O at 1.871, 1 O at 1.988, 2 O at 2.005", "bader_charge_e": 2.23}, {"element": "O", "depth_ang": 1.93, "moved_outwards_ang": 0.31, "moved_sideways_ang": 0.14, "neighbours_ang": "1 Sn at 1.988, 1 Sn at 2.168", "bader_charge_e": -1.3}, {"element": "Ba", "depth_ang": 2.1, "moved_outwards_ang": 0.15, "moved_sideways_ang": 0.13, "neighbours_ang": "1 O at 2.760, 2 O at 2.830, 2 O at 2.880, 2 O at 2.927, 2 O at 3.060, 1 Sn at 3.322, 1 O at 3.341", "bader_charge_e": 1.6}, {"element": "O", "depth_ang": 2.45, "moved_outwards_ang": -0.21, "moved_sideways_ang": 0.25, "neighbours_ang": "1 Sn at 2.005, 1 Sn at 2.023", "bader_charge_e": -1.36}], "outermost_atoms_of_the_lower_face": [{"element": "Ba", "depth_ang": 0.0, "moved_outwards_ang": 0.09, "moved_sideways_ang": 0.31, "neighbours_ang": "2 O at 2.542, 2 O at 2.792", "bader_charge_e": 1.58}, {"element": "O", "depth_ang": 0.18, "moved_outwards_ang": -0.09, "moved_sideways_ang": 0.14, "neighbours_ang": "1 Sn at 1.957", "bader_charge_e": -1.32}, {"element": "Sn", "depth_ang": 1.32, "moved_outwards_ang": -0.04, "moved_sideways_ang": 0.15, "neighbours_ang": "2 O at 1.957, 1 O at 1.987, 2 O at 2.125", "bader_charge_e": 2.33}, {"element": "O", "depth_ang": 2.34, "moved_outwards_ang": 0.13, "moved_sideways_ang": 0.2, "neighbours_ang": "1 Sn at 2.097, 1 Sn at 2.125", "bader_charge_e": -1.37}, {"element": "Ba", "depth_ang": 2.37, "moved_outwards_ang": 0.1, "moved_sideways_ang": 0.05, "neighbours_ang": "4 O at 2.784, 1 O at 2.834, 2 O at 2.941, 2 O at 3.065, 2 O at 3.090", "bader_charge_e": 1.57}], "structure": {"cell_ang": [[5.845, 0.0, 0.0], [2.922, 5.062, 0.0], [0.0, 0.0, 29.2]], "atoms_ang": ["Ba 2.922 1.369 6.163", "O -1.482 -0.718 6.339", "O 1.482 -0.718 6.339", "O 2.922 3.466 8.860", "Sn 0.000 -0.158 7.488", "Ba 5.845 3.419 8.537", "O 1.435 1.036 8.503", "O 4.410 1.036 8.503", "O 5.845 4.988 10.897", "Sn 2.922 1.693 9.827", "Ba 8.767 5.077 11.060", "O 4.377 2.457 11.080", "O 7.313 2.457 11.080", "O 8.767 6.749 13.409", "Sn 5.845 3.355 12.202", "Ba 11.690 6.749 13.409", "O 7.306 4.218 13.409", "O 10.229 4.218 13.409", "O 11.690 8.437 15.795", "Sn 8.767 5.062 14.602", "Ba 14.612 8.437 15.795", "O 10.229 5.906 15.795", "O 13.151 5.906 15.795", "O 14.612 9.991 18.001", "Sn 11.690 6.719 17.017", "Ba 17.535 10.121 18.098", "O 13.140 7.490 18.306", "O 16.085 7.490 18.306", "O 17.535 11.941 20.879", "Sn 14.612 8.466 19.402", "Ba 20.457 11.936 20.717", "O 16.048 9.524 20.358", "O 19.022 9.524 20.358", "O 20.457 13.733 22.812", "Sn 17.535 10.082 21.582"]}}, "slab_in_the_wider_cell_r2SCAN": {"cell": "5.84 × 10.12 Å", "sort": "a stepped cut, which shares the atoms otherwise between the sides", "slab_gap_eV": 1.22, "ionisation_energy_of_the_highest_filled_level_which_may_be_a_surface_state_eV": 5.71, "outermost_atoms_of_either_face": [{"element": "O", "depth_ang": 0.0, "neighbours_ang": "1 Sn at 1.877", "bader_charge_e": -1.18}, {"element": "Ba", "depth_ang": 0.18, "neighbours_ang": "2 O at 2.618, 1 O at 2.638, 2 O at 3.033", "bader_charge_e": 1.62}, {"element": "O", "depth_ang": 0.54, "neighbours_ang": "1 Sn at 1.970", "bader_charge_e": -1.31}, {"element": "O", "depth_ang": 0.72, "neighbours_ang": "1 Sn at 1.969", "bader_charge_e": -1.32}, {"element": "Sn", "depth_ang": 1.65, "neighbours_ang": "2 O at 1.969, 1 O at 2.019, 1 O at 2.071, 1 O at 2.202", "bader_charge_e": 2.34}], "structure": {"cell_ang": [[5.845, 0.0, 0.0], [0.0, 10.124, 0.0], [0.0, 0.0, 29.2]], "atoms_ang": ["Ba -3.014 1.698 6.013", "O -1.825 -0.569 6.550", "O -1.307 0.992 8.900", "O 0.236 1.631 6.371", "Ba -2.931 8.485 8.601", "O -1.410 5.838 8.578", "O 3.006 4.324 5.829", "O 0.071 8.496 8.639", "Sn -0.211 0.066 7.480", "Sn 2.948 5.035 7.565", "Ba -5.823 3.294 8.598", "O -4.268 0.713 8.592", "O -4.472 2.513 10.952", "O -2.979 3.308 8.583", "Ba -5.832 10.104 11.042", "O -4.405 7.573 11.029", "O 1.516 5.943 8.568", "O -2.923 10.124 11.063", "Sn -2.949 1.664 9.846", "Sn 0.012 6.776 9.752", "Ba -8.769 5.074 11.059", "O -7.417 2.630 11.079", "O -7.306 4.218 13.408", "O -5.821 5.073 10.960", "Ba -8.767 11.811 13.408", "O -7.306 9.280 13.408", "O -1.489 7.575 10.958", "O -5.845 11.811 13.408", "Sn -5.865 3.382 12.198", "Sn -2.925 8.431 12.205", "Ba -11.690 6.749 13.408", "O -10.229 4.218 13.408", "O -10.229 5.906 15.795", "O -8.767 6.749 13.408", "Ba -11.690 13.499 15.795", "O -10.229 10.968 15.795", "O -4.384 9.280 13.408", "O -8.767 13.499 15.795", "Sn -8.767 5.062 14.602", "Sn -5.845 10.124 14.602", "Ba -14.612 8.437 15.795", "O -13.151 5.906 15.795", "O -13.262 7.493 18.124", "O -11.690 8.437 15.795", "Ba -14.614 15.174 18.144", "O -13.179 12.672 18.246", "O -7.306 10.968 15.795", "O -11.666 15.175 18.243", "Sn -11.710 6.742 17.005", "Sn -8.770 11.817 16.998", "Ba -17.522 10.144 18.161", "O -16.162 7.610 18.251", "O -15.958 9.411 20.611", "O -14.613 10.124 18.140", "Ba -17.513 16.954 20.605", "O -16.019 14.304 20.635", "O -10.250 12.675 18.174", "O -14.669 16.940 20.620", "Sn -14.639 8.460 19.358", "Sn -11.678 13.472 19.451", "Ba -20.466 11.763 20.602", "O -18.842 9.132 20.303", "O -19.360 10.693 22.653", "O -17.464 11.752 20.564", "Ba -20.549 18.550 23.190", "O -20.373 15.924 23.374", "O -13.100 14.410 20.625", "O -17.299 18.616 22.832", "Sn -17.746 10.058 21.723", "Sn -14.587 15.212 21.638"]}}, "notes_on_the_results": {"doubts": ["The narrow slab's relaxation reaches its held middle, whose bonds changed by up to 7.6% and whose forces reach 0.6 eV/Å. So a thicker slab may give a lower work.", "The cut's two faces differ, and charge or a field can pass between them through so thin a slab. The work may then depend on its thickness. The rigid cut has no gap, as is usual for a polar cut, whose work may be much lower with a stepped cut in a larger cell than was searched.", "A relaxation ended before it had converged."]}, "run_times": ["r²SCAN relaxation of the crystal, in VASP (5 atoms): 155 s on 16 vCPUs (Intel Xeon).", "a search of cuts and their faces on the learned potential PET-MAD (35 atoms): 373 s on 16 vCPUs (Intel Xeon).", "r²SCAN relaxation of a slab, in VASP, 11 runs (35 to 70 atoms): 1,914 to 6,697 s each on 32 vCPUs (AMD EPYC, Intel Xeon).", "r²SCAN relaxation of a slab, from a shake, in VASP, 2 runs (35 to 70 atoms): 1,539 to 6,142 s each on 32 vCPUs (AMD EPYC).", "r²SCAN single point of a slab, in VASP, 10 runs (35 to 70 atoms): 441 to 3,237 s each on 32 vCPUs (AMD EPYC, Intel Xeon).", "r²SCAN single point of the closed cell, in VASP, 2 runs (35 atoms): 138 to 273 s each on 32 vCPUs (AMD EPYC, Intel Xeon).", "r²SCAN single point of a partly opened cut, in VASP, 11 runs (35 atoms): 295 to 738 s each on 32 vCPUs (AMD EPYC, Intel Xeon).", "PBEsol relaxation of the crystal, in VASP (5 atoms): 21 s on 16 vCPUs (AMD EPYC).", "PBEsol single point of the closed cell, in VASP (35 atoms): 117 s on 32 vCPUs (AMD EPYC).", "PBEsol single point of a slab, in VASP, 4 runs (35 to 70 atoms): 476 to 4,660 s each on 32 vCPUs (AMD EPYC).", "PBEsol single point of a partly opened cut, in VASP (35 atoms): 190 s on 32 vCPUs (AMD EPYC).", "r²SCAN+rVV10 single point of the closed cell, in VASP (35 atoms): 226 s on 32 vCPUs (Intel Xeon).", "r²SCAN+rVV10 single point of a slab, in VASP, 4 runs (35 to 70 atoms): 841 to 10,525 s each on 32 vCPUs (AMD EPYC, Intel Xeon).", "r²SCAN+rVV10 single point of a partly opened cut, in VASP (35 atoms): 403 s on 32 vCPUs (AMD EPYC).", "HSE06 single point of the closed cell, in VASP (35 atoms): 8,212 s on 32 vCPUs (AMD EPYC).", "HSE06 single point of a slab, in VASP, 3 runs (35 to 70 atoms): 9,583 to 28,984 s each on 32 vCPUs (AMD EPYC, Intel Xeon).", "a search of faces in a wider cell on the learned potential PET-MAD, 4 runs (70 atoms): 2,081 to 7,243 s each on 16 vCPUs (AMD EPYC).", "r²SCAN phonons and stiffness of the unstrained crystal, in VASP (20 atoms): 426 s on 32 vCPUs (AMD EPYC)."]}